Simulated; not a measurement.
{"material": "Cmcm TaB(111) on P3₁21 Te(10-10)", "family": "metals on semiconductors and insulators", "design": {"substrate": "Te", "film": "TaB", "fit": 1}, "method": "One abrupt interface between two stoichiometric slabs in vacuum, at 0 K, with the film strained to the substrate. Indices are on the axes of each space group's standard setting. Each crystal was relaxed beforehand in r²SCAN+rVV10 in VASP. The learned potential PET-MAD ranked its faces and endings, and with D3 chose the arrangement, and but for magnetic metals and some other magnets set the film's thinning and inner displacements and each slab's far face, which DFT holds as they are. r²SCAN+rVV10 in our DFT code (PAW, 480 eV, dipole correction) relaxed up to 6 Å on each side of the interface, and the same atoms of each slab alone, for up to three pairs of endings. The values are those of the pair with the highest work of separation less the cost of its two cuts, which is the potential's less what the bare slabs gain in DFT. Band edges are those of the unstrained bulk crystals in HSE06, plus any spin–orbit shift from r²SCAN in VASP, lined up by the atoms' potentials in each slab's middle, and followed to the interface along any field there.", "check_against_measurements": {"summary": "The barriers were compared with published measurements on 249 pairs, whatever face was measured and with a pair's two barriers related by its measured gap, and were 0.45 eV off for electrons and 0.53 for holes (root mean square), with the largest misses on wide gaps. Their differences between two substrates under one metal beat predicting none, though for electrons only narrowly without the gaps of over 5 eV, but those between two metals on one substrate didn't: they were 0.44 eV off against 0.38, though 70% of those measured at 0.2 eV or more had the right sign. The works were compared with those of 62 pairs, mostly from liquid drops on ceramics or glass and then raised by 28% (the median by which the solid metals' calculated surface energies exceed their liquids' measured surface tensions), and were 0.76 J/m² too high on average, most of all on nitrides, SiC and diamond, and their differences were worse than predicting none (1.04 against 0.54 J/m²). The dipole is unchecked. Where two metals' barriers were calculated to differ by 0.65 eV or more, the measured difference was typically a third of that, so a ranking of metals is the calculation's, and may not hold in real contacts. The 25 electron barriers that were calculated at 0.6 eV or less, with 1.5 eV or more for holes, were 0.5 eV too low on average. About a fifth of the library was added after this comparison: most of its magnets, ordered alloys and semimetals, every crystal of over 24 atoms, and those with Pr, Nd or a noble gas. Eleven electron barriers with those metals, seven of them Cr's, were then 0.77 eV off, or 0.43 without Cr on BN, which was 2.2 eV too low. Three more were stopped unfinished.", "properties": {"electron barrier": {"bar": "missed, with an error in a change of substrate of 0.63 eV, against a bar of 0.40 and 1.31 for predicting no change", "least_change_taken_as_resolved": "0.65 eV"}, "hole barrier": {"bar": "missed, with an error in a change of substrate of 0.80 eV, against a bar of 0.40 and 1.71 for predicting no change", "least_change_taken_as_resolved": "0.8 eV"}}, "failed": {"a barrier's change between two metals on one substrate": "an error of 0.44 eV, against a bar of 0.40 and 0.38 for predicting no change", "work of separation": "an error in a change of 1.04 J/m², against a bar of 0.45 and 0.54 for predicting no change"}}, "known_limit": "Against measurements of liquid metals on crystals with a gap, this method's works of separation did worse than predicting no change. They are those of ideal, clean faces, and can be many times the measured ones, above all on diamond, SiC and nitrides.", "warnings": ["Nothing tests how far the two crystals would react in time, or whether this interface could be grown. Other faces, endings or oxygen contents can give very different values."], "caution": "Some of these results are doubtful; see the notes after them.", "substrate": {"formula": "Te", "space_group": "P3_121", "lattice_lengths_A": [4.467, 4.467, 5.95], "face": "(10-10)", "cells_in_the_ending": 1, "outer_planes_before_relaxing": "Te, Te at 1.0 Å, Te at 2.1 Å", "hse06_gap_eV": 0.41, "r2scan_rvv10_gap_without_spin_orbit_coupling_eV": 0.34, "spin_orbit_coupling_included": true, "bare_ionisation_energy_eV": 4.7, "bare_electron_affinity_eV": 4.29}, "film": {"formula": "TaB", "space_group": "Cmcm", "lattice_lengths_A": [3.273, 8.664, 3.15], "face": "(111)", "cells_in_the_ending": 1, "outer_planes_before_relaxing": "TaB, TaB at 0.7 Å, TaB at 2.3 Å, TaB at 2.9 Å", "on_the_relaxed_bare_face": "each element's outermost atom lies at a depth of 0.0 Å for B and 0.1 Å for Ta", "note": "The lattice lengths are the unstrained crystal's, and the bare levels the strained film's.", "bare_work_function_eV": 4.36}, "fit": "4 cells of TaB(111) on 3 of Te(10-10), with [10-1] along [1-210], in 79.7 Å² and 150 atoms; the film is strained by −0.2% and −1.8% in the plane and +0.5% along its normal", "values": {"electron_barrier_eV": 0.28, "hole_barrier_eV": 0.13, "work_of_separation_J_per_m2": 2.04, "shortest_distance_across_A": 2.26, "interface_dipole_eV": -0.21}, "standard_errors": {}, "definitions": {"electron_barrier_eV": "The substrate's conduction edge less the Fermi level.", "hole_barrier_eV": "The Fermi level less the substrate's valence edge.", "work_of_separation_J_per_m2": "The energy to part the interface into two relaxed slabs, with the film still strained.", "shortest_distance_across_A": "The shortest distance between an atom of the substrate and one of the film.", "interface_dipole_eV": "How far joining raises the film's levels against the substrate's, from where a common vacuum level puts them."}, "search": ["the learned potential PET-MAD, with D3's dispersion, relaxed 32 placings, and has a work of separation of 2.35 J/m² for this one", "Te ends, before relaxing and in one cell of its face, in Te, Te at 1.0 Å, Te at 2.1 Å", "TaB ends, before relaxing and in one cell of its face, in TaB, TaB at 0.7 Å, TaB at 2.3 Å, TaB at 2.9 Å"], "other_endings": [], "bonding": "shortest distance across 2.26 Å (B–Te, the film's atom first); contacts within 1.17 times their covalent radii and 0.7 Å of both atoms' shortest: B–Te 3.8 per nm² at 2.26–2.36 Å, Ta–Te 15.1 per nm² at 2.76–3.07 Å", "structure": {"cell_A": [[4.467, 0.0, 0.0], [0.0, 17.851, 0.0], [0.0, 0.0, 50.4]], "symbols": "Te Te Te Te Te Te Te Te Te Te Te Te Te Te Te Te Te Te Te Te Te Te Te Te Te Te Te Te Te Te Te Te Te Te Te Te Te Te Te Te Te Te Te Te Te Te Te Te Te Te Te Te Te Te B Ta Ta B B Ta Ta B B Ta Ta B B Ta Ta B B Ta Ta B B Ta Ta B B Ta Ta B B Ta Ta B B Ta Ta B B Ta Ta B B Ta Ta B B Ta Ta B B Ta Ta B B Ta Ta B B Ta Ta B B Ta Ta B B Ta Ta B B Ta Ta B B Ta Ta B B Ta Ta B B Ta Ta B B Ta Ta B B Ta Ta B B Ta Ta B", "substrate_atoms": 54, "positions_from_the_learned_potential_A": [[2.75, 17.74, 7.62], [1.07, 1.9, 8.53], [2.82, 3.88, 9.64], [0.57, 17.84, 11.54], [3.28, 1.98, 12.55], [0.59, 3.97, 13.58], [2.83, 0.0, 15.4], [1.05, 1.98, 16.42], [2.83, 3.97, 17.45], [0.59, 0.0, 19.26], [3.28, 1.98, 20.29], [0.59, 3.97, 21.32], [2.83, 0.0, 23.13], [1.05, 1.98, 24.16], [2.71, 4.01, 25.19], [0.75, 17.29, 27.0], [3.15, 0.65, 28.59], [0.31, 3.47, 29.25], [2.75, 5.84, 7.62], [1.07, 7.85, 8.53], [2.82, 9.83, 9.64], [0.57, 5.94, 11.54], [3.28, 7.93, 12.55], [0.59, 9.92, 13.58], [2.83, 5.95, 15.4], [1.05, 7.93, 16.42], [2.83, 9.92, 17.45], [0.59, 5.95, 19.26], [3.28, 7.93, 20.29], [0.59, 9.92, 21.32], [2.83, 5.95, 23.13], [1.05, 7.93, 24.16], [2.82, 9.98, 25.2], [3.86, 7.38, 27.18], [2.25, 6.4, 29.33], [0.2, 9.43, 28.88], [2.75, 11.79, 7.62], [1.07, 13.8, 8.53], [2.82, 15.78, 9.64], [0.57, 11.89, 11.54], [3.28, 13.88, 12.55], [0.59, 15.87, 13.58], [2.83, 11.9, 15.4], [1.05, 13.88, 16.42], [2.83, 15.87, 17.45], [0.59, 11.9, 19.26], [3.28, 13.88, 20.29], [0.59, 15.87, 21.32], [2.83, 11.9, 23.13], [1.05, 13.88, 24.16], [3.11, 15.9, 25.27], [0.01, 12.87, 26.47], [2.49, 12.39, 29.26], [4.44, 15.35, 29.34], [4.43, 4.41, 42.78], [3.31, 0.59, 42.64], [1.11, 2.35, 42.18], [3.35, 3.07, 42.19], [2.27, 3.79, 40.66], [0.04, 4.5, 40.45], [3.4, 1.78, 40.03], [1.17, 2.49, 39.84], [0.1, 3.2, 38.46], [2.34, 3.92, 38.28], [1.24, 1.2, 37.82], [3.48, 1.92, 37.63], [2.41, 2.63, 36.27], [0.18, 3.34, 36.08], [3.55, 0.62, 35.63], [1.32, 1.34, 35.44], [0.24, 2.05, 34.08], [2.48, 2.77, 33.87], [0.27, 4.49, 33.45], [3.62, 0.76, 33.25], [2.54, 1.48, 31.82], [0.3, 2.18, 31.73], [2.59, 3.99, 31.15], [0.37, 4.69, 31.18], [3.32, 8.87, 42.78], [2.19, 5.05, 42.64], [4.46, 6.81, 42.18], [2.23, 7.54, 42.19], [1.15, 8.25, 40.66], [3.39, 8.96, 40.45], [2.29, 6.24, 40.03], [0.06, 6.96, 39.84], [3.45, 7.67, 38.46], [1.22, 8.38, 38.28], [0.12, 5.67, 37.82], [2.36, 6.38, 37.63], [1.29, 7.09, 36.27], [3.53, 7.8, 36.08], [2.43, 5.09, 35.62], [0.21, 5.8, 35.44], [3.6, 6.51, 34.07], [1.37, 7.22, 33.87], [3.62, 8.97, 33.41], [2.51, 5.21, 33.23], [1.42, 5.92, 31.87], [3.66, 6.67, 31.73], [1.46, 8.4, 31.2], [3.72, 9.13, 31.02], [2.2, 13.34, 42.78], [1.08, 9.51, 42.64], [3.34, 11.27, 42.18], [1.11, 12.0, 42.19], [0.03, 12.71, 40.66], [2.27, 13.43, 40.45], [1.17, 10.71, 40.03], [3.41, 11.42, 39.84], [2.33, 12.13, 38.46], [0.1, 12.84, 38.28], [3.47, 10.13, 37.82], [1.24, 10.84, 37.63], [0.18, 11.55, 36.27], [2.41, 12.27, 36.08], [1.32, 9.55, 35.62], [3.55, 10.26, 35.43], [2.47, 10.98, 34.07], [0.25, 11.69, 33.86], [2.49, 13.42, 33.44], [1.39, 9.68, 33.23], [0.32, 10.41, 31.82], [2.53, 11.11, 31.73], [0.32, 12.9, 31.18], [2.57, 13.6, 31.17], [1.08, 17.8, 42.78], [4.43, 13.98, 42.64], [2.23, 15.74, 42.18], [4.46, 16.46, 42.19], [3.38, 17.18, 40.66], [1.16, 0.04, 40.45], [0.05, 15.17, 40.03], [2.29, 15.88, 39.84], [1.22, 16.59, 38.46], [3.45, 17.31, 38.28], [2.35, 14.59, 37.82], [0.13, 15.3, 37.63], [3.53, 16.02, 36.27], [1.3, 16.73, 36.08], [0.2, 14.01, 35.61], [2.44, 14.73, 35.43], [1.36, 15.44, 34.06], [3.6, 16.15, 33.86], [1.38, 0.04, 33.45], [0.27, 14.14, 33.21], [3.64, 14.85, 31.83], [1.42, 15.63, 31.69], [3.67, 17.38, 31.17], [1.47, 0.2, 31.16]], "relaxed_positions_A": [[2.75, 17.74, 7.62], [1.07, 1.9, 8.53], [2.82, 3.88, 9.64], [0.57, 17.84, 11.54], [3.28, 1.98, 12.55], [0.59, 3.97, 13.58], [2.83, 0.0, 15.4], [1.05, 1.98, 16.42], [2.83, 3.97, 17.45], [0.59, 0.0, 19.26], [3.28, 1.98, 20.29], [0.59, 3.97, 21.32], [2.83, 0.0, 23.13], [1.05, 1.98, 24.16], [2.73, 4.0, 25.17], [0.7, 17.37, 27.0], [3.14, 0.65, 28.6], [0.3, 3.45, 29.26], [2.75, 5.84, 7.62], [1.07, 7.85, 8.53], [2.82, 9.83, 9.64], [0.57, 5.94, 11.54], [3.28, 7.93, 12.55], [0.59, 9.92, 13.58], [2.83, 5.95, 15.4], [1.05, 7.93, 16.42], [2.83, 9.92, 17.45], [0.59, 5.95, 19.26], [3.28, 7.93, 20.29], [0.59, 9.92, 21.32], [2.83, 5.95, 23.13], [1.05, 7.93, 24.16], [2.82, 9.99, 25.19], [3.86, 7.41, 27.25], [2.23, 6.4, 29.35], [0.24, 9.46, 28.92], [2.75, 11.79, 7.62], [1.07, 13.8, 8.53], [2.82, 15.78, 9.64], [0.57, 11.89, 11.54], [3.28, 13.88, 12.55], [0.59, 15.87, 13.58], [2.83, 11.9, 15.4], [1.05, 13.88, 16.42], [2.83, 15.87, 17.45], [0.59, 11.9, 19.26], [3.28, 13.88, 20.29], [0.59, 15.87, 21.32], [2.83, 11.9, 23.13], [1.05, 13.88, 24.16], [3.1, 15.9, 25.24], [0.09, 12.83, 26.46], [2.52, 12.42, 29.29], [4.57, 15.33, 29.32], [4.43, 4.39, 42.81], [3.3, 0.57, 42.67], [1.1, 2.33, 42.21], [3.34, 3.06, 42.22], [2.26, 3.77, 40.69], [0.03, 4.49, 40.48], [3.4, 1.77, 40.06], [1.17, 2.48, 39.87], [0.09, 3.19, 38.49], [2.33, 3.9, 38.31], [1.23, 1.19, 37.85], [3.47, 1.9, 37.66], [2.4, 2.61, 36.3], [0.17, 3.33, 36.11], [3.55, 0.61, 35.66], [1.32, 1.33, 35.47], [0.23, 2.03, 34.1], [2.48, 2.75, 33.89], [0.27, 4.48, 33.47], [3.62, 0.74, 33.26], [2.53, 1.47, 31.82], [0.3, 2.16, 31.75], [2.58, 3.99, 31.17], [0.35, 4.68, 31.21], [3.31, 8.86, 42.81], [2.19, 5.04, 42.67], [4.45, 6.79, 42.21], [2.22, 7.52, 42.22], [1.14, 8.23, 40.69], [3.38, 8.95, 40.48], [2.28, 6.23, 40.06], [0.05, 6.94, 39.87], [3.44, 7.65, 38.49], [1.21, 8.37, 38.31], [0.11, 5.65, 37.85], [2.35, 6.36, 37.66], [1.28, 7.08, 36.3], [3.52, 7.79, 36.11], [2.43, 5.07, 35.65], [0.2, 5.79, 35.47], [3.59, 6.49, 34.09], [1.37, 7.21, 33.9], [3.63, 8.97, 33.44], [2.51, 5.19, 33.25], [1.41, 5.92, 31.89], [3.66, 6.66, 31.75], [1.45, 8.39, 31.23], [3.73, 9.13, 31.05], [2.19, 13.32, 42.81], [1.07, 9.5, 42.67], [3.33, 11.26, 42.21], [1.11, 11.98, 42.22], [0.03, 12.7, 40.69], [2.26, 13.41, 40.48], [1.16, 10.69, 40.06], [3.4, 11.4, 39.87], [2.32, 12.11, 38.49], [0.1, 12.83, 38.31], [3.46, 10.11, 37.85], [1.24, 10.83, 37.66], [0.17, 11.54, 36.3], [2.41, 12.25, 36.11], [1.31, 9.53, 35.65], [3.55, 10.25, 35.46], [2.47, 10.97, 34.09], [0.25, 11.68, 33.89], [2.49, 13.41, 33.47], [1.4, 9.67, 33.26], [0.32, 10.4, 31.84], [2.53, 11.1, 31.74], [0.33, 12.91, 31.2], [2.56, 13.62, 31.21], [1.08, 17.78, 42.81], [4.42, 13.96, 42.67], [2.22, 15.72, 42.21], [4.46, 16.44, 42.22], [3.38, 17.16, 40.69], [1.15, 0.02, 40.48], [0.05, 15.15, 40.06], [2.28, 15.87, 39.87], [1.21, 16.58, 38.49], [3.45, 17.29, 38.31], [2.35, 14.58, 37.85], [0.12, 15.29, 37.66], [3.52, 16.0, 36.3], [1.29, 16.71, 36.11], [0.19, 14.0, 35.65], [2.43, 14.72, 35.47], [1.35, 15.43, 34.09], [3.59, 16.14, 33.89], [1.38, 0.03, 33.48], [0.27, 14.13, 33.25], [3.62, 14.87, 31.85], [1.4, 15.62, 31.74], [3.66, 17.35, 31.17], [1.47, 0.2, 31.18]], "largest_force_eV_per_A": 0.03}, "notes_on_the_results": {"warnings": ["The joined cell has rearranged, moving an atom of Te in Te by 2.3 Å, and another search could end elsewhere."]}, "run_times": ["structure search with the learned potential PET-MAD and D3 (150 atoms): 285 s on 16 vCPUs (AMD EPYC).", "r²SCAN+rVV10 potentials and edges of a bulk crystal in our DFT code (3 atoms): 4 s on 16 vCPUs (AMD EPYC).", "HSE06 band edges of a bulk crystal in our DFT code (3 atoms): 7 s on 16 vCPUs (AMD EPYC).", "r²SCAN+rVV10 relaxation of a slab in our DFT code, 3 runs (54 to 150 atoms): 67 to 482 s each on 16 vCPUs (AMD EPYC).", "r²SCAN+rVV10 single point of a slab in our DFT code, 3 runs (54 to 150 atoms): 64 to 329 s each on 16 vCPUs (AMD EPYC)."]}